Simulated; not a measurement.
{"reaction": "SiCl(CH3)3 + SiH2Cl2 → SiCl2(CH3)2 + SiH2ClCH3", "what": "Exchange of ligands in the gas: CH3 on Si changes places with Cl on the Si of SiH2Cl2.", "about": "One reaction of two uncharged molecules in the gas. The first is a precursor for atomic layer or chemical vapour deposition, a fragment of one or the product of its earlier exchanges, and the other a co-reactant, etchant, by-product or radical that it may meet. Such reactions run where doses overlap, and are only analogues of those on a surface. The reaction was listed by rule, so the same pair may react faster in another way, and its molecules may never have been made. Each is taken as a monomer, though some, such as BH3 and many of Al's, dimerise. Formulas show which atoms are joined, and no multiple bonds.", "method": {"program": "PySCF 2.15.1, in Gaussian basis sets with density fitting. Elements beyond Kr have scalar-relativistic core potentials, and lighter ones no relativity.", "search": "The learned potential OrbMol-v2 searched each molecule's shapes, conformers and spins. It sought the path from random guesses with the bonds half made, and by drawing the free molecules together, and followed each saddle down on both sides. Isomers of one complex are taken to interconvert freely.", "structures": "The lowest few forms of each molecule and the lowest path's saddles were relaxed in ωB97X-D3(BJ), in def2-TZVP with def2-SVP on C and H. So were that path's intermediates, and the reactants' complex and the deepest one where the potential binds them by over 34 kJ/mol, in one whole spin. That functional also gave the harmonic vibrations (by finite differences), the dipoles, the Mayer bond orders and the Hirshfeld charges, whose free atoms are spherical, spin-restricted Hartree–Fock ones.", "energies": "Single points on those structures in def2-TZVPD, with no counterpoise correction. ωB97M-V is the main method, and each molecule has the spin that is lowest in it. Open shells are unrestricted, and so is a singlet saddle, pair's complex or molecule with a partly filled d shell, where ωB97X-D3(BJ) finds that lower. Those states were tested for stability only in that functional, from which the others start. The d⁰ molecules of Cr, Ru and Os were tested too, unless a doubt says otherwise, but are taken as open shells only where all four functionals prefer that by 8 kJ/mol or more, since exact exchange favours it. Other singlet molecules are restricted and untested. r²SCAN has no exact exchange, and usually puts barriers too low. Spin–orbit coupling is left out, but for the levels of free O, OH and halogen atoms, which are from separate first-order PBE0 runs in our DFT code.", "CCSD(T)": "On restricted Hartree–Fock orbitals with a frozen core, in def2-TZVPP, plus MP2's change on going to def2-QZVPP. It isn't extrapolated to a complete basis. Transition metals' outer s and p shells, and the d shells of Ga to Br and In to I, are correlated in these valence bases with no counterpoise correction, which overbinds their saddles and complexes (by up to 26 kJ/mol, or 39%, in a few tests in MP2).", "thermal_terms": "Ideal gases at 1 bar, of rigid rotors with unscaled harmonic vibrations, each in one conformer. The entropy of modes under about 100 cm⁻¹ is damped by Grimme's formula. All the methods share these terms.", "rates": "Transition-state theory from the free reactants over each saddle, with Eckart's tunnelling. That is in series with their meeting, as hard spheres 5 Å across, and with the products' parting, by detailed balance with such a meeting (or for a single product, with its falling apart at kT/h). They're forward rates, in the limit of high pressure, with any complex in a steady state. An error of 10 kJ/mol changes one eightfold at 300 °C. The shared entropies' error can be tenfold too, and isn't in the spread."}, "known_errors": ["Against measurements on small molecules, ωB97M-V missed three of our five marks. Its reaction enthalpies are off by 7 kJ/mol on average (8%) in 27 cases with no transition metal, which passed, and by 20 (24%) in 14 with one, which missed. Its 16 rates of abstraction are off threefold on average, which passed. Its 12 other rates are off twentyfold, and their changes between like cases by 106%, which missed. The worst are its only two of transition metals: Ti(NMe2)4 with NH3 is ten million times too slow, for no known reason, and Fe(CO)4 with H2, which changes spin, 20,000 times too fast. Its 20 activation energies are off by 7 kJ/mol (42%), which missed. In that order CCSD(T), which lacks that Ti case, is off by 6%, 16%, elevenfold, eightfold and 21%. Four more cases have no calculated rate. Nearly all the rates are of silanes and germanes, and none is of Mo, W, Ru, Rh or Ir, nor of an exchange between centres, a silylation, an addition to an oxo or a transfer of O.", "In 47 random cases with a rate, most of them small, a separate search from other random starts gave one over ten times higher in 1 (2%), by 300,000 times, and over ten times lower in 2.", "DFT refines only the potential's lowest saddle for a stage, unless that fails. "], "molecules": {"SiCl(CH3)3": {"spin": "singlet", "reacting_bonds": ["Si–C 1.86 Å, order 1.15"], "charges_e": ["Si +0.39"], "dipole_D": 2.32, "symmetry_number": 3}, "SiH2Cl2": {"spin": "singlet", "reacting_bonds": ["Si–Cl 2.04 Å, order 1.18"], "charges_e": ["Si +0.35"], "dipole_D": 1.23, "symmetry_number": 2}, "SiCl2(CH3)2": {"spin": "singlet", "reacting_bonds": ["Si–Cl 2.06 Å, order 1.15"], "charges_e": ["Si +0.38"], "dipole_D": 2.48, "symmetry_number": 2}, "SiH2ClCH3": {"spin": "singlet", "reacting_bonds": ["Si–C 1.86 Å, order 1.13"], "charges_e": ["Si +0.35"], "dipole_D": 1.95, "symmetry_number": 1}}, "reaction_enthalpy_at_298_K_kJ_mol": {"ωB97M-V": -12.6, "PW6B95-D3(BJ)": -12.7, "PBE0-D3(BJ)": -12.9, "r²SCAN-D4": -12.9, "CCSD(T)": -11.3, "range": "1.6 kJ/mol, 13% of their mean size", "signs": "agree"}, "of_which_zero_point_kJ_mol": -0.1, "reaction_entropy_at_298_K_J_mol_K": 7.9, "ωB97M-V_reaction_free_energy_at_1_bar_kJ_mol": {"100 °C": -15.5, "200 °C": -16.3, "300 °C": -17.1, "400 °C": -17.9}, "paths": [{"whole_spin": "singlet", "tries": 128, "path": "The lowest found. A lower one may exist.", "stages": [{"saddle_between": "the reactants' complex and the products' complex, by descents on the potential, whose saddle is like this one", "imaginary_mode_cm-1": "144i", "enthalpy_over_the_free_reactants_at_298_K_kJ_mol": {"ωB97M-V": 226.3, "PW6B95-D3(BJ)": 216.6, "PBE0-D3(BJ)": 216.9, "r²SCAN-D4": 227.1, "CCSD(T)": 243.6, "range": "27.0 kJ/mol, 12% of their mean size", "signs": "agree"}, "of_which_zero_point_kJ_mol": 7.3, "entropy_at_298_K_J_mol_K": -189.4, "parting": ["Si–C 2.11 Å, order 0.59", "Si–Cl 2.42 Å, order 0.55"], "forming": ["Si–Cl 2.52 Å, order 0.48", "Si–C 2.01 Å, order 0.72"], "other_bonds_between_the_two": ["Si–Si 2.91 Å, order 0.14"], "charge_on_the_first_reactants_atoms_e": 0.2, "structure_Å": "C 0.00 0.00 0.00; H 0.16 0.53 -0.95; H 0.87 -0.66 0.15; H -0.06 0.71 0.83; Si -1.44 -1.17 -0.10; C -3.24 -0.75 -1.12; H -3.35 -1.69 -0.55; H -3.14 -0.96 -2.19; H -4.28 -0.42 -0.90; C -1.57 -2.53 1.15; H -0.92 -3.37 0.86; H -1.28 -2.15 2.14; H -2.60 -2.91 1.24; Cl -0.83 -2.26 -1.82; Cl -3.22 1.73 -2.72; Si -3.03 1.20 -0.68; H -1.74 1.84 -0.42; H -4.28 1.78 -0.17; Cl -2.77 0.23 1.53"}]}], "rates": {"°C": [100, 200, 300, 400], "log10_rate_constant_cm3_per_molecule_and_s": {"ωB97M-V": [-48.0, -41.2, -36.7, -33.5], "PW6B95-D3(BJ)": [-46.7, -40.1, -35.8, -32.8], "PBE0-D3(BJ)": [-46.7, -40.2, -35.9, -32.8], "r²SCAN-D4": [-48.1, -41.3, -36.8, -33.6], "CCSD(T)": [-50.4, -43.1, -38.3, -34.9], "range": [3.7, 3.0, 2.5, 2.1]}, "ωB97M-V_log10_chance_per_collision": [-38.5, -31.7, -27.3, -24.1], "ωB97M-V_limited_at_300_°C_by": "a saddle", "ωB97M-V_tunnelling_factor_at_the_highest_saddle": [1.0, 1.0, 1.0, 1.0]}, "run_times": ["search over shapes, conformers and spins, with the learned potential OrbMol-v2, 4 runs (5 to 14 atoms): 13 to 29 s each on 4 vCPUs (AMD EPYC, Intel Xeon).", "ωB97X-D3(BJ) relaxations and vibrations, and single points in four functionals, in PySCF, 2 runs (11 to 14 atoms): 169 to 279 s each on 8 vCPUs (Intel Xeon).", "ωB97X-D3(BJ) relaxations and vibrations, and single points in four functionals, in PySCF, 2 runs (5 to 8 atoms): 65 to 66 s each on 4 vCPUs (AMD EPYC).", "search for a reaction's path, with the learned potential OrbMol-v2, 2 runs (19 atoms): 382 to 683 s each on 16 vCPUs (AMD EPYC).", "ωB97X-D3(BJ) saddle search and vibrations, and single points in four functionals, in PySCF (19 atoms): 1,190 s on 8 vCPUs (AMD EPYC).", "CCSD(T) in a triple-zeta basis, and MP2 in that and a quadruple-zeta one, in PySCF (19 atoms): 3,472 s on 32 vCPUs (AMD EPYC).", "CCSD(T) in a triple-zeta basis, and MP2 in that and a quadruple-zeta one, in PySCF (14 atoms): 504 s on 16 vCPUs (AMD EPYC).", "CCSD(T) in a triple-zeta basis, and MP2 in that and a quadruple-zeta one, in PySCF, 2 runs (5 to 8 atoms): 63 to 145 s each on 4 vCPUs (AMD EPYC).", "CCSD(T) in a triple-zeta basis, and MP2 in that and a quadruple-zeta one, in PySCF (11 atoms): 628 s on 8 vCPUs (AMD EPYC)."]}